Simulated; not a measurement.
{"reaction": "Ru(CO)3 + HI → RuHI(CO)3", "what": "Oxidative addition in the gas: the metal inserts into the I–H bond of HI.", "about": "One reaction of two uncharged molecules in the gas. The first is a precursor for atomic layer or chemical vapour deposition, a fragment of one or the product of its earlier exchanges, and the other a co-reactant, etchant, by-product or radical that it may meet. Such reactions run where doses overlap, and are only analogues of those on a surface. The reaction was listed by rule, so the same pair may react faster in another way, and its molecules may never have been made. Each is taken as a monomer, though some, such as BH3 and many of Al's, dimerise. Formulas show which atoms are joined, and no multiple bonds.", "method": {"program": "PySCF 2.15.1, in Gaussian basis sets with density fitting. Elements beyond Kr have scalar-relativistic core potentials, and lighter ones no relativity.", "search": "The learned potential OrbMol-v2 searched each molecule's shapes, conformers and spins. It sought the path from random guesses with the bonds half made, and by drawing the free molecules together, and followed each saddle down on both sides. Isomers of one complex are taken to interconvert freely.", "structures": "The lowest few forms of each molecule and the lowest path's saddles were relaxed in ωB97X-D3(BJ), in def2-TZVP with def2-SVP on C and H. So were that path's intermediates, and the reactants' complex and the deepest one where the potential binds them by over 34 kJ/mol, in one whole spin. That functional also gave the harmonic vibrations (by finite differences), the dipoles, the Mayer bond orders and the Hirshfeld charges, whose free atoms are spherical, spin-restricted Hartree–Fock ones.", "energies": "Single points on those structures in def2-TZVPD, with no counterpoise correction. ωB97M-V is the main method, and each molecule has the spin that is lowest in it. Open shells are unrestricted, and so is a singlet saddle, pair's complex or molecule with a partly filled d shell, where ωB97X-D3(BJ) finds that lower. Those states were tested for stability only in that functional, from which the others start. The d⁰ molecules of Cr, Ru and Os were tested too, unless a doubt says otherwise, but are taken as open shells only where all four functionals prefer that by 8 kJ/mol or more, since exact exchange favours it. Other singlet molecules are restricted and untested. r²SCAN has no exact exchange, and usually puts barriers too low. Spin–orbit coupling is left out, but for the levels of free O, OH and halogen atoms, which are from separate first-order PBE0 runs in our DFT code.", "CCSD(T)": "On restricted Hartree–Fock orbitals with a frozen core, in def2-TZVPP, plus MP2's change on going to def2-QZVPP. It isn't extrapolated to a complete basis. Transition metals' outer s and p shells, and the d shells of Ga to Br and In to I, are correlated in these valence bases with no counterpoise correction, which overbinds their saddles and complexes (by up to 26 kJ/mol, or 39%, in a few tests in MP2).", "thermal_terms": "Ideal gases at 1 bar, of rigid rotors with unscaled harmonic vibrations, each in one conformer. The entropy of modes under about 100 cm⁻¹ is damped by Grimme's formula. All the methods share these terms.", "rates": "Transition-state theory from the free reactants over each saddle, with Eckart's tunnelling. That is in series with their meeting, as hard spheres 5 Å across, and with the products' parting, by detailed balance with such a meeting (or for a single product, with its falling apart at kT/h). They're forward rates, in the limit of high pressure, with any complex in a steady state. An error of 10 kJ/mol changes one eightfold at 300 °C. The shared entropies' error can be tenfold too, and isn't in the spread."}, "known_errors": ["Against measurements on small molecules, ωB97M-V missed three of our five marks. Its reaction enthalpies are off by 7 kJ/mol on average (8%) in 27 cases with no transition metal, which passed, and by 20 (24%) in 14 with one, which missed. Its 16 rates of abstraction are off threefold on average, which passed. Its 12 other rates are off twentyfold, and their changes between like cases by 106%, which missed. The worst are its only two of transition metals: Ti(NMe2)4 with NH3 is ten million times too slow, for no known reason, and Fe(CO)4 with H2, which changes spin, 20,000 times too fast. Its 20 activation energies are off by 7 kJ/mol (42%), which missed. In that order CCSD(T), which lacks that Ti case, is off by 6%, 16%, elevenfold, eightfold and 21%. Four more cases have no calculated rate. Nearly all the rates are of silanes and germanes, and none is of Mo, W, Ru, Rh or Ir, nor of an exchange between centres, a silylation, an addition to an oxo or a transfer of O.", "In 47 random cases with a rate, most of them small, a separate search from other random starts gave one over ten times higher in 1 (2%), by 300,000 times, and over ten times lower in 2.", "DFT refines only the potential's lowest saddle for a stage, unless that fails. "], "molecules": {"Ru(CO)3": {"spin": "singlet", "other_spins_over_it_kJ_mol": {"triplet": {"ωB97M-V": 24.8, "PW6B95-D3(BJ)": 34.9, "PBE0-D3(BJ)": 30.8, "r²SCAN-D4": 33.9}}, "charges_e": ["Ru +0.20"], "dipole_D": 2.7, "symmetry_number": 1}, "HI": {"spin": "singlet", "reacting_bonds": ["I–H 1.61 Å, order 0.99"], "charges_e": ["I -0.06"], "dipole_D": 0.51, "symmetry_number": 1}, "RuHI(CO)3": {"spin": "singlet", "reacting_bonds": ["Ru–I 2.62 Å, order 0.85", "Ru–H 1.54 Å, order 0.91"], "charges_e": ["Ru +0.23"], "dipole_D": 2.82, "symmetry_number": 1}}, "the_parted_bond_in_the_product": "I–H 3.34 Å, order 0.00", "reaction_enthalpy_at_298_K_kJ_mol": {"ωB97M-V": -246.8, "PW6B95-D3(BJ)": -233.4, "PBE0-D3(BJ)": -238.6, "r²SCAN-D4": -239.8, "CCSD(T)": -243.6, "range": "13.4 kJ/mol, 6% of their mean size", "signs": "agree"}, "of_which_zero_point_kJ_mol": 12.8, "reaction_entropy_at_298_K_J_mol_K": -152.4, "ωB97M-V_reaction_free_energy_at_1_bar_kJ_mol": {"100 °C": -189.4, "200 °C": -173.5, "300 °C": -157.6, "400 °C": -141.6}, "paths": [{"whole_spin": "singlet", "tries": 64, "path": "The lowest found. A lower one may exist.", "stages": [{"no_barrier": "On the potential the free reactants can fall together into the product with no barrier. ωB97X-D3(BJ) single points at 25 places on that approach, from +10 to -290 kJ/mol over those molecules in their lowest spins, show none over 4 kJ/mol, though one between two of them wouldn't show, and that functional and basis tend to bind more than ωB97M-V does."}], "lowest_complexes_found": [{"what": "the reactants' complex", "enthalpy_over_the_free_reactants_at_298_K_kJ_mol": {"ωB97M-V": -84.7, "PW6B95-D3(BJ)": -86.1, "PBE0-D3(BJ)": -92.6, "r²SCAN-D4": -92.1, "range": "7.9 kJ/mol, 9% of their mean size", "signs": "agree"}, "entropy_at_298_K_J_mol_K": -135.8, "parting": ["I–H 1.62 Å, order 0.95"], "forming": ["Ru–I 2.64 Å, order 0.48", "Ru–H 3.43 Å, order 0.00"], "charge_on_the_first_reactants_atoms_e": -0.23}]}], "rates": {"no_saddle": "The methods enter only by the reaction's free energy, so their agreement says nothing of the rate's error.", "°C": [100, 200, 300, 400], "log10_rate_constant_cm3_per_molecule_and_s": {"hard spheres": [-9.6, -9.5, -9.5, -9.5]}, "ωB97M-V_log10_chance_per_collision": [0.0, 0.0, 0.0, 0.0], "ωB97M-V_limited_at_300_°C_by": "the reactants' meeting, so this is only a ceiling, and the need to line up can make the real rate far lower"}, "doubts": ["A single product has to lose its energy in collisions, so at a reactor's low pressure the rate can be far lower, or the product may fall apart in another way."], "run_times": ["search over shapes, conformers and spins, with the learned potential OrbMol-v2, 3 runs (2 to 9 atoms): 7 to 34 s each on 4 vCPUs (AMD EPYC, Intel Xeon).", "ωB97X-D3(BJ) relaxations and vibrations, and single points in four functionals, in PySCF (7 atoms): 2,495 s on 16 vCPUs (Intel Xeon).", "ωB97X-D3(BJ) relaxations and vibrations, and single points in four functionals, in PySCF (2 atoms): 11 s on 4 vCPUs (AMD EPYC).", "ωB97X-D3(BJ) relaxations and vibrations, and single points in four functionals, in PySCF (9 atoms): 892 s on 8 vCPUs (AMD EPYC).", "search for a reaction's path, with the learned potential OrbMol-v2 (9 atoms): 166 s on 16 vCPUs (AMD EPYC).", "ωB97X-D3(BJ) single points along a path, in PySCF (9 atoms): 509 s on 8 vCPUs (AMD EPYC).", "ωB97X-D3(BJ) relaxation of a complex, its vibrations, and single points in four functionals, in PySCF (9 atoms): 628 s on 8 vCPUs (AMD EPYC).", "CCSD(T) in a triple-zeta basis, and MP2 in that and a quadruple-zeta one, in PySCF (7 atoms): 1,041 s on 8 vCPUs (AMD EPYC).", "CCSD(T) in a triple-zeta basis, and MP2 in that and a quadruple-zeta one, in PySCF (2 atoms): 5 s on 4 vCPUs (AMD EPYC).", "CCSD(T) in a triple-zeta basis, and MP2 in that and a quadruple-zeta one, in PySCF (9 atoms): 2,432 s on 16 vCPUs (AMD EPYC)."]}